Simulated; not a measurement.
{"property": "how strain changes a point defect's energies", "host": "SiGe ordered as zinc blende", "formula": "SiGe", "defect": "W on a site of Si", "symbol": "W_Si", "method": "Plane-wave PAW DFT, in a supercell of 256 sites with one k-point away from Γ, Gaussian smearing of 0.01 eV and no symmetry, at 0 K and without vibrations, dispersion or spin–orbit coupling. Each charge starts from its own lowest site, structure and spin, which a search of many sites, rebonded shapes and random moves had found in r²SCAN and HSE06, without strain. Other low shapes or spins were tried again here, and any that came lower was taken. HSE06 relaxed the atoms to 0.005 eV/Å without strain, and to 0.01 at each strain of the series. DD-r²SCAN and r²SCAN each moved the atoms again, without strain. Each method has its own lattice and elastic constants, and its cutoff's middle is 390 eV in HSE06, 450 eV in DD-r²SCAN and 450 eV in r²SCAN. DD-r²SCAN is a dielectric-dependent global hybrid on r²SCAN, whose 7.7% of exact exchange is the inverse of r²SCAN's optical permittivity. G₀W₀ gives only the slope of the host's gap, on r²SCAN's orbitals and lattice and among 6×6×6 k-points. Each relaxed cell was searched for lower electronic states, with an open shell's net spin held. A strained one starts from the unstrained structure and magnetic order, so another form may come lower under strain. Dipoles come from the stress less the perfect supercell's, averaged over the defect's own symmetry. Charged formation energies have Kumagai and Oba's correction, with r²SCAN's static permittivity and its slope in the strain. Their dipoles take the band edge's own slope, in place of the program's estimated offset.", "known_error": "Against measurements, and as a share of their mean size, HSE06 missed the volumes of 12 dopants in Si, Ge, GaAs and diamond by 20% on average, the pressure shifts of 16 levels in Si, Ge, GaAs and InP by 19%, and the traceless dipoles of 6 defects in Si and diamond by 26%, with every clear sign right. Most of those levels' shifts are largely the band's own. No other host was checked, and so no oxide or nitride.", "definitions": "Strain and stress are positive in tension. The conventional cell's a lies along x and its b in the plane of x and y, and tensors are listed as xx, yy, zz, yz, xz and xy. The elastic dipole is minus the formation energy's slope in the strain, with the atoms' chemical potentials fixed. The relaxation volume is that energy's slope in the pressure, where 1 Å³ is 6.24 meV/GPa. It's the crystal's change of volume at a fixed number of sites. An atom's listed neighbours are only its nearest, and may leave out bonds that are over about a tenth longer. A charged defect's values depend on where its electrons go, and have the Fermi level tied to the valence band's top unless they name the conduction band. Where a strain splits either edge, dipoles and slopes take its mean, while the series takes the highest valence state and the lowest conduction one. Under biaxial strain the crystal is a film on the named plane with a free face, and under uniaxial stress a bar along the named direction with free sides, both by linear elasticity. Slopes are for the printed orientation under each equivalent plane or direction. The series takes at each sign the one that lowers the energy most, as if the defect could turn. Each charge is oriented and turned by itself, so the difference of two charges' printed slopes needn't be a level's.", "notes": ["At the charge -1: The search met a lower arrangement of the same atoms, as another defect or with the host rebuilt, so this one is only metastable.", "At the charge -1: Another spin lay close in the search, so the spin is uncertain."], "host_crystal": {"space_group": "F-43m", "a_b_c_Å": {"HSE06": [5.551, 5.551, 5.551], "DD-r²SCAN": [5.539, 5.539, 5.539], "r²SCAN": [5.547, 5.547, 5.547]}, "volume_per_atom_Å3": {"HSE06": 21.38, "DD-r²SCAN": 21.24, "r²SCAN": 21.33}, "bulk_modulus_GPa": {"HSE06": 85, "DD-r²SCAN": 87, "r²SCAN": 84}, "elastic_constants_in_HSE06_GPa": {"C11": 150, "C12": 53, "C44": 76}, "band_gap_eV": {"HSE06": 1.1, "DD-r²SCAN": 1.08, "r²SCAN": 0.77}, "gap_under_pressure_meV_per_GPa": {"HSE06": -17.6, "DD-r²SCAN": -16.5, "r²SCAN": -17.5, "G₀W₀": -11.4}, "dipole_to_add_per_unit_charge_for_the_conduction_band_in_HSE06_eV": [-1.5, -1.5, -1.5, 0.0, 0.0, 0.0]}, "states": [{"charge": 0, "net_spin_μB": 2, "structure_in_HSE06": {"point_group_within_0.04_Å": "-43m", "in_words": "One W has 4 Ge at 2.49 Å, and lies on a site of Si, which in the perfect crystal has 4 neighbours at a mean 2.40 Å. The largest moments, in μB, are 1.69 on W.", "nearest_atoms_Å": ["W 0.00 0.00 0.00", "Ge 1.44 -1.44 -1.44", "Ge -1.44 1.44 -1.44", "Ge -1.44 -1.44 1.44", "Ge 1.44 1.44 1.44"]}, "Bader_charges_and_volumes_in_HSE06": "W +0.53 e and 23.7 Å³; the perfect host's Ge -0.29 e and 23.2 Å³; the perfect host's Si +0.29 e and 19.6 Å³", "elastic_dipole_eV": {"HSE06": [3.9, 3.9, 3.9, 0.0, 0.0, 0.0], "DD-r²SCAN": [4.0, 4.0, 4.0, 0.0, 0.0, 0.0], "r²SCAN": [3.8, 3.8, 3.8, 0.0, 0.0, 0.0]}, "relaxation_volume_Å3": {"HSE06": 7.4, "DD-r²SCAN": 7.4, "r²SCAN": 7.2}, "slopes_of_the_formation_energy": {"meV_per_%_of_biaxial_strain": {"(0 0 1), (0 1 0), (1 0 0)": {"HSE06": -51, "DD-r²SCAN": -52, "r²SCAN": -49}}, "meV_per_%_of_strain_under_uniaxial_stress": {"[1 1 0], [1 -1 0], [1 0 -1], [0 1 1], [0 1 -1], [1 0 1]": {"HSE06": -25, "DD-r²SCAN": -25, "r²SCAN": -24}}}}, {"charge": -1, "net_spin_μB": 1, "structure_in_HSE06": {"point_group_within_0.04_Å": "-42m", "in_words": "One W has 4 Ge at 2.46 Å, and lies on a site of Si, which in the perfect crystal has 4 neighbours at a mean 2.40 Å. The largest moments, in μB, are 0.86 on W.", "nearest_atoms_Å": ["W 0.00 0.00 0.00", "Ge 1.41 -1.43 -1.42", "Ge -1.41 1.43 -1.42", "Ge -1.41 -1.43 1.42", "Ge 1.41 1.43 1.42"]}, "Bader_charges_and_volumes_in_HSE06": "W +0.48 e and 23.5 Å³", "elastic_dipole_eV": {"HSE06": [4.9, 2.9, 2.9, 0.0, 0.0, 0.0], "DD-r²SCAN": [5.1, 2.8, 2.8, 0.0, 0.0, 0.0], "r²SCAN": [4.9, 2.5, 2.5, 0.0, 0.0, 0.0]}, "relaxation_volume_Å3": {"HSE06": 6.7, "DD-r²SCAN": 6.6, "r²SCAN": 6.2}, "relaxation_volume_with_the_Fermi_level_at_the_conduction_band_Å3": {"HSE06": 9.5, "DD-r²SCAN": 9.2, "r²SCAN": 9.0}, "slopes_of_the_formation_energy": {"meV_per_%_of_biaxial_strain": {"(0 0 1), (0 1 0)": {"HSE06": -57, "DD-r²SCAN": -59, "r²SCAN": -56}, "(1 0 0)": {"HSE06": -23, "DD-r²SCAN": -20, "r²SCAN": -15}}, "meV_per_%_of_strain_under_uniaxial_stress": {"[1 1 0], [1 -1 0], [1 0 -1], [1 0 1]": {"HSE06": -27, "DD-r²SCAN": -28, "r²SCAN": -27}, "[0 1 1], [0 1 -1]": {"HSE06": -11, "DD-r²SCAN": -10, "r²SCAN": -7}}}}], "levels": [{"transition": "(0/-1)", "notes": ["In r²SCAN it lies outside the gap."], "above_the_valence_band_eV": {"HSE06": 1.05, "DD-r²SCAN": 1.03, "r²SCAN": 0.82}, "growth_of_its_distance_from_the_valence_band_meV_per_GPa": {"HSE06": -5, "DD-r²SCAN": -5, "r²SCAN": -6}, "growth_of_its_distance_from_the_conduction_band_meV_per_GPa": {"HSE06": -13, "DD-r²SCAN": -12, "r²SCAN": -11}}], "agreement_of_the_methods": "Each of the defect's volumes and slopes has 3 methods. Of the 11 that aren't close to zero, they agree on every sign, and their range is a median 5% of the largest size. They agree on the order of the charges' volumes.", "series_in_HSE06": {"hydrostatic_pressure": {"volume_change_%": [-1.5, 0.0, 1.5], "pressure_GPa": [1.32, 0.0, -1.23], "band_gap_eV": [1.074, 1.096, 1.118], "charge_0": {"change_in_formation_energy_meV": [60, 0, -58], "mean_distance_from_W_to_its_4_nearest_Ge_Å": [2.48, 2.489, 2.498]}, "charge_-1": {"change_in_formation_energy_meV": [54, 0, -53], "mean_distance_from_W_to_its_4_nearest_Ge_Å": [2.448, 2.456, 2.464]}, "(0/-1)_above_the_valence_band_eV": [1.044, 1.05, 1.055]}, "biaxial_strain_on_(0 0 1)_unless_another_is_named": {"strain_%": [-2.0, -1.0, 0.0, 1.0, 2.0], "stress_GPa": [-3.53, -1.71, 0.0, 1.6, 3.09], "volume_change_per_unit_strain": 1.29, "band_gap_eV": [0.855, 0.977, 1.096, 0.923, 0.755], "rise_of_the_valence_top_beyond_its_mean_slope_meV": [99, 47, 0, 88, 174], "what_spin–orbit_coupling_would_add_to_that_rise_meV": [1, 0, 0, -29, -40], "charge_0": {"change_in_formation_energy_meV": [85, 47, 0, -54, -113], "mean_distance_from_W_to_its_4_nearest_Ge_Å": [2.474, 2.481, 2.489, 2.497, 2.505]}, "charge_-1": {"plane": ["(1 0 0)", "(1 0 0)", null, "(0 0 1)", "(0 0 1)"], "change_in_formation_energy_meV": [-74, -29, 0, -157, -321], "mean_distance_from_W_to_its_4_nearest_Ge_Å": [2.443, 2.45, 2.456, 2.463, 2.472]}, "(0/-1)_above_the_valence_band_eV": [0.891, 0.974, 1.05, 0.947, 0.842], "notes": ["At -2%, +1% and +2%, (0/-1) lies in the conduction band, so the charge -1 isn't stable in the gap there, though the supercell holds it."]}, "uniaxial_stress_along_[1 1 0]_unless_another_is_named": {"strain_%": [-1.0, 0.0, 1.0], "stress_GPa": [-1.62, 0.0, 1.55], "volume_change_per_unit_strain": 0.62, "band_gap_eV": [0.991, 1.096, 1.006], "rise_of_the_valence_top_beyond_its_mean_slope_meV": [71, 0, 42], "what_spin–orbit_coupling_would_add_to_that_rise_meV": [-24, 0, -8], "charge_0": {"change_in_formation_energy_meV": [22, 0, -27], "mean_distance_from_W_to_its_4_nearest_Ge_Å": [2.485, 2.489, 2.493]}, "charge_-1": {"direction": ["[0 1 1]", null, "[1 1 0]"], "change_in_formation_energy_meV": [-63, 0, -74], "mean_distance_from_W_to_its_4_nearest_Ge_Å": [2.453, 2.456, 2.46]}, "(0/-1)_above_the_valence_band_eV": [0.965, 1.05, 1.003]}}, "run_times": ["r²SCAN relaxation and search for lower states of the perfect supercell, in the DFT code (256 atoms): 131 s on 32 vCPUs (AMD EPYC).", "r²SCAN relaxation, in the DFT code, 4 runs (256 atoms): 263 to 525 s each on 16 vCPUs (AMD EPYC, Intel Xeon).", "HSE06 relaxation and search for lower states of the perfect supercell, in the DFT code (256 atoms): 55 s on one H200.", "HSE06 relaxation and search for lower states, in the DFT code, 2 runs (256 atoms): 61 to 191 s each on one H200.", "HSE06 relaxations and searches for lower states under strain of the perfect supercell, in the DFT code, 5 runs (256 atoms): 92 to 180 s each on one H200.", "HSE06 relaxations and searches for lower states under strain, in the DFT code (256 atoms): 430 s on one H200.", "HSE06 relaxation, in the DFT code, 2 runs (256 atoms): 32 to 58 s each on one H200.", "HSE06 relaxations and searches for lower states under strain, in the DFT code (256 atoms): 32,759 s on 32 vCPUs (AMD EPYC).", "DD-r²SCAN relaxation and search for lower states of the perfect supercell, in the DFT code (256 atoms): 74 s on one H200.", "DD-r²SCAN relaxation and search for lower states, in the DFT code, 2 runs (256 atoms): 118 to 194 s each on one H100.", "r²SCAN relaxation and search for lower states, in the DFT code, 2 runs (256 atoms): 403 to 1,083 s each on 32 vCPUs (AMD EPYC 9755)."]}